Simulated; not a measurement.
{"formula": "Ra2NpS6", "space_group": "P4_2/nmc", "property": "Bader charges", "method": {"name": "r²SCAN+rVV10, with Bader's analysis of the density", "program": "our DFT code", "known_error": "In our tests on over 100 crystals, our DFT code's and VASP's mean charges of an element differed by 0.01 e in the median, and by about 0.3 e at most, in perchlorates, where our DFT code's match a calculation with all the electrons."}, "notes": ["Sites are numbered by element in the order of the structure's list, and are given only where an element's atoms differ by 0.05 e or more.", "A Bader charge is not an oxidation state: in a salt it's usually smaller, and in an alloy it also counts how the atoms share the space.", "Our own script averages the atoms' charges, and gives any maximum of the density on a bond between two like atoms of a non-metal or metalloid to those atoms.", "The values leave out spin–orbit coupling.", "The remaining notes are on the crystal's structure and ground state.", "Nearly all the compounds of Ra from which the hull is built are copies of like elements' compounds, so a missing competing phase is likelier than usual.", "A partly filled 5f shell has several states in r²SCAN, and a calculation can end in one that is up to 0.1 eV per atom above the lowest, with another gap and another ranking of the magnetic orders.", "The ground state's moments on neptunium are the spins alone, without the orbital moments that spin–orbit coupling brings. The real moments on neptunium, and their order, may be quite different, or they may vanish.", "r²SCAN puts the filled 5f levels of neptunium too high and the empty ones too low, so the real gap may be much wider than r²SCAN's.", "r²SCAN+rVV10 can choose the wrong magnetic order, or give one to a crystal that really has none."], "caution": "The crystal's structure or ground state is in some doubt; see the notes after the results.", "structure": {"origin_choice": 2, "cell": {"a": 5.516, "c": 15.966}, "sites": [["Ra", "4c", 0.75, 0.25, 0.1163], ["Np", "2a", 0.75, 0.25, 0.75], ["S", "4d", 0.25, 0.25, 0.2298], ["S", "8g", 0.25, 0.5623, 0.4139]], "relaxed_in": "r²SCAN+rVV10", "starting_structure": "a guess, made by putting other elements into another crystal's structure, with its cell estimated from like compounds, by learned potentials and a fit to DFT's volumes"}, "values": {"mean_charges_e": {"Ra": 1.54, "Np": 2.02, "S": -0.85}, "charges_of_unlike_sites_e": {"S1": -1.23, "S2": -0.66}, "mean_basin_volumes_Å3": {"Ra": 29.6, "Np": 18.5, "S": 27.5}}, "ground_state": {"method": "r²SCAN+rVV10", "program": "our DFT code", "energy_above_hull_meV_per_atom": 4, "magnetic_order": "ferromagnetic", "kind_of_order_is_decided_in_this_method": false}, "notes_on_the_results": {"notes": ["The remaining notes are on the crystal's structure and ground state.", "The magnetic order is undecided, since the lowest states are too close to rank with confidence."]}, "run_times": {"this_property": ["Our DFT code, r²SCAN+rVV10 single point with Bader charges (18 atoms, 100 k-points, spin-polarised): 1.8 min on 16 vCPUs (Intel Xeon)."]}}